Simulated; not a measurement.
{"material": "P6/mmm ThNi₂(10-11) on P4₂/mnm MgF₂(100)", "family": "metals on semiconductors and insulators", "design": {"substrate": "MgF2", "film": "ThNi2", "fit": 1}, "method": "One abrupt interface between two stoichiometric slabs in vacuum, at 0 K, with the film strained to the substrate. Indices are on the axes of each space group's standard setting. Each crystal was relaxed beforehand in r²SCAN+rVV10 in VASP. The learned potential PET-MAD ranked its faces and endings, and with D3 chose the arrangement, and but for magnetic metals and some other magnets set the film's thinning and inner displacements and each slab's far face, which DFT holds as they are. r²SCAN+rVV10 in our DFT code (PAW, 480 eV, dipole correction) relaxed up to 6 Å on each side of the interface, and the same atoms of each slab alone, for up to three pairs of endings. The values are those of the pair with the highest work of separation less the cost of its two cuts, which is the potential's less what the bare slabs gain in DFT. Band edges are those of the unstrained bulk crystals in HSE06, plus any spin–orbit shift from r²SCAN in VASP, lined up by the atoms' potentials in each slab's middle, and followed to the interface along any field there.", "check_against_measurements": {"summary": "The barriers were compared with published measurements on 249 pairs, whatever face was measured and with a pair's two barriers related by its measured gap, and were 0.45 eV off for electrons and 0.53 for holes (root mean square), with the largest misses on wide gaps. Their differences between two substrates under one metal beat predicting none, though for electrons only narrowly without the gaps of over 5 eV, but those between two metals on one substrate didn't: they were 0.44 eV off against 0.38, though 70% of those measured at 0.2 eV or more had the right sign. The works were compared with those of 62 pairs, mostly from liquid drops on ceramics or glass and then raised by 28% (the median by which the solid metals' calculated surface energies exceed their liquids' measured surface tensions), and were 0.76 J/m² too high on average, most of all on nitrides, SiC and diamond, and their differences were worse than predicting none (1.04 against 0.54 J/m²). The dipole is unchecked. Where two metals' barriers were calculated to differ by 0.65 eV or more, the measured difference was typically a third of that, so a ranking of metals is the calculation's, and may not hold in real contacts. The 25 electron barriers that were calculated at 0.6 eV or less, with 1.5 eV or more for holes, were 0.5 eV too low on average. About a fifth of the library was added after this comparison: most of its magnets, ordered alloys and semimetals, every crystal of over 24 atoms, and those with Pr, Nd or a noble gas. Eleven electron barriers with those metals, seven of them Cr's, were then 0.77 eV off, or 0.43 without Cr on BN, which was 2.2 eV too low. Three more were stopped unfinished.", "properties": {"electron barrier": {"bar": "missed, with an error in a change of substrate of 0.63 eV, against a bar of 0.40 and 1.31 for predicting no change", "least_change_taken_as_resolved": "0.65 eV"}, "hole barrier": {"bar": "missed, with an error in a change of substrate of 0.80 eV, against a bar of 0.40 and 1.71 for predicting no change", "least_change_taken_as_resolved": "0.8 eV"}}, "failed": {"a barrier's change between two metals on one substrate": "an error of 0.44 eV, against a bar of 0.40 and 0.38 for predicting no change", "work of separation": "an error in a change of 1.04 J/m², against a bar of 0.45 and 0.54 for predicting no change"}}, "known_limit": "Against measurements of liquid metals on crystals with a gap, this method's works of separation did worse than predicting no change. They are those of ideal, clean faces, and can be many times the measured ones, above all on diamond, SiC and nitrides.", "warnings": ["Nothing tests how far the two crystals would react in time, or whether this interface could be grown. Other faces, endings or oxygen contents can give very different values."], "substrate": {"formula": "MgF2", "space_group": "P4_2/mnm", "lattice_lengths_A": [4.586, 4.586, 3.027], "face": "(100)", "cells_in_the_ending": 1, "outer_planes_before_relaxing": "F, Mg at 0.9 Å, F at 1.8 Å, F at 2.3 Å", "on_the_relaxed_bare_face": "each element's outermost atom lies at a depth of 0.0 Å for F and 1.0 Å for Mg", "hse06_gap_eV": 9.63, "r2scan_rvv10_gap_without_spin_orbit_coupling_eV": 8.14, "spin_orbit_coupling_included": false, "bare_ionisation_energy_eV": 11.62, "bare_electron_affinity_eV": 1.99}, "film": {"formula": "ThNi2", "space_group": "P6/mmm", "lattice_lengths_A": [4.066, 4.066, 3.759], "face": "(10-11)", "cells_in_the_ending": 1, "outer_planes_before_relaxing": "Ni, Th at 0.4 Å, Ni at 0.9 Å, Ni at 2.6 Å", "on_the_relaxed_bare_face": "each element's outermost atom lies at a depth of 0.0 Å for Ni and 0.0 Å for Th", "note": "The lattice lengths are the unstrained crystal's, and the bare levels the strained film's.", "bare_work_function_eV": 3.36}, "fit": "4 cells of ThNi₂(10-11) on 6 of MgF₂(100), with [2-1-1-3] along [01-1], in 83.3 Å² and 204 atoms; the film is strained by +1.6% and −2.2% in the plane and +0.2% along its normal", "values": {"electron_barrier_eV": 1.92, "hole_barrier_eV": 7.71, "work_of_separation_J_per_m2": 0.63, "shortest_distance_across_A": 2.5, "interface_dipole_eV": -0.54}, "standard_errors": {}, "definitions": {"electron_barrier_eV": "The substrate's conduction edge less the Fermi level.", "hole_barrier_eV": "The Fermi level less the substrate's valence edge.", "work_of_separation_J_per_m2": "The energy to part the interface into two relaxed slabs, with the film still strained.", "shortest_distance_across_A": "The shortest distance between an atom of the substrate and one of the film.", "interface_dipole_eV": "How far joining raises the film's levels against the substrate's, from where a common vacuum level puts them."}, "search": ["the learned potential PET-MAD, with D3's dispersion, relaxed 32 placings, and has a work of separation of 0.69 J/m² for this one", "MgF₂ ends, before relaxing and in one cell of its face, in F, Mg at 0.9 Å, F at 1.8 Å, F at 2.3 Å", "ThNi₂ ends, before relaxing and in one cell of its face, in Ni, Th at 0.4 Å, Ni at 0.9 Å, Ni at 2.6 Å"], "other_endings": [], "bonding": "shortest distance across 2.50 Å (Th–F, the film's atom first); contacts within 1.17 times their covalent radii and 0.7 Å of both atoms' shortest: Th–F 7.2 per nm² at 2.50–3.05 Å, Ni–Mg 2.4 per nm² at 2.95–3.09 Å", "structure": {"cell_A": [[3.027, 4.586, 0.0], [-12.107, 9.173, 0.0], [0.0, 0.0, 44.8]], "symbols": "F Mg F F Mg F F Mg F F Mg F F Mg F F Mg F F Mg F F Mg F F Mg F F Mg F F Mg F F Mg F F Mg F F Mg F F Mg F F Mg F F Mg F F Mg F F Mg F F Mg F F Mg F F Mg F F Mg F F Mg F F Mg F F Mg F F Mg F F Mg F F Mg F F Mg F F Mg F F Mg F F Mg F F Mg F F Mg F F Mg F F Mg F F Mg F F Mg F F Mg F F Mg F F Mg F F Mg F F Mg F F Mg F F Mg F F Mg F F Mg F Ni Th Ni Ni Th Ni Ni Th Ni Ni Th Ni Ni Th Ni Ni Th Ni Ni Th Ni Ni Th Ni Ni Th Ni Ni Th Ni Ni Th Ni Ni Th Ni Ni Th Ni Ni Th Ni Ni Th Ni Ni Th Ni Ni Th Ni Ni Th Ni Ni Th Ni Ni Th Ni", "substrate_atoms": 144, "positions_from_the_learned_potential_A": [[-9.08, 10.81, 7.09], [-7.57, 11.41, 8.08], [-9.08, 12.48, 8.92], [-7.57, 10.13, 9.54], [-9.08, 9.18, 10.41], [-10.59, 8.25, 11.3], [-9.08, 10.55, 11.82], [-7.57, 11.47, 12.72], [-9.08, 12.37, 13.63], [-7.57, 10.08, 14.11], [-9.08, 9.17, 15.02], [-10.59, 8.27, 15.92], [-9.08, 10.56, 16.4], [-7.57, 11.47, 17.31], [-9.08, 12.37, 18.21], [-7.57, 10.08, 18.7], [-9.08, 9.17, 19.6], [-10.61, 8.26, 20.56], [-9.05, 10.51, 21.07], [-7.55, 11.42, 21.92], [-9.07, 12.32, 22.93], [-7.5, 10.11, 23.52], [-9.07, 9.18, 24.12], [-10.53, 9.07, 25.4], [-6.05, 6.22, 7.09], [-4.54, 6.82, 8.08], [-6.05, 7.89, 8.92], [-4.54, 5.54, 9.54], [-6.05, 4.59, 10.41], [-4.54, 8.25, 11.3], [-6.05, 5.96, 11.82], [-4.54, 6.88, 12.72], [-6.05, 7.78, 13.63], [-4.54, 5.49, 14.11], [-6.05, 4.59, 15.02], [-4.54, 8.27, 15.92], [-6.05, 5.97, 16.4], [-4.54, 6.88, 17.31], [-6.05, 7.78, 18.21], [-4.54, 5.49, 18.7], [-6.05, 4.59, 19.6], [-4.56, 8.25, 20.52], [-6.06, 5.89, 21.16], [-4.54, 6.89, 21.92], [-6.05, 7.75, 22.96], [-4.44, 5.63, 23.51], [-6.05, 4.66, 23.99], [-4.25, 8.27, 25.12], [-6.05, 10.81, 7.09], [-7.57, 6.82, 8.08], [-9.08, 7.89, 8.92], [-4.54, 10.13, 9.54], [-6.05, 9.18, 10.41], [-7.57, 8.25, 11.3], [-6.05, 10.55, 11.82], [-7.57, 6.88, 12.72], [-9.08, 7.78, 13.63], [-4.54, 10.08, 14.11], [-6.05, 9.17, 15.02], [-7.57, 8.27, 15.92], [-6.05, 10.56, 16.4], [-7.57, 6.88, 17.31], [-9.08, 7.78, 18.21], [-4.54, 10.08, 18.7], [-6.05, 9.17, 19.6], [-7.56, 8.26, 20.57], [-6.04, 10.52, 21.07], [-7.58, 6.88, 21.97], [-9.14, 7.82, 22.79], [-4.65, 10.17, 23.53], [-6.06, 8.97, 24.6], [-7.82, 7.95, 25.04], [-3.03, 6.22, 7.09], [-1.51, 6.82, 8.08], [-3.03, 7.89, 8.92], [-1.51, 5.54, 9.54], [-3.03, 4.59, 10.41], [-4.54, 3.66, 11.3], [-3.03, 5.96, 11.82], [-1.51, 6.88, 12.72], [-3.03, 7.78, 13.63], [-1.51, 5.49, 14.11], [-3.03, 4.59, 15.02], [-4.54, 3.68, 15.92], [-3.03, 5.97, 16.4], [-1.51, 6.88, 17.31], [-3.03, 7.78, 18.21], [-1.51, 5.49, 18.7], [-3.03, 4.59, 19.6], [-4.52, 3.67, 20.52], [-3.03, 5.94, 21.05], [-1.52, 6.9, 21.9], [-3.03, 7.9, 22.67], [-1.58, 5.63, 23.43], [-3.04, 4.51, 24.45], [-4.72, 3.59, 24.98], [-0.0, 1.64, 7.09], [-10.59, 11.41, 8.08], [-0.0, 3.31, 8.92], [-10.59, 10.13, 9.54], [-0.0, 0.0, 10.41], [1.51, 3.66, 11.3], [0.0, 1.37, 11.82], [1.51, 2.29, 12.72], [-0.0, 3.2, 13.63], [-10.59, 10.08, 14.11], [0.0, 0.0, 15.02], [1.51, 3.68, 15.92], [0.0, 1.39, 16.4], [1.51, 2.29, 17.31], [-0.0, 3.2, 18.21], [-10.59, 10.08, 18.7], [0.0, 0.0, 19.6], [1.53, 3.69, 20.53], [-0.01, 1.38, 21.0], [-10.58, 11.45, 21.85], [0.03, 3.25, 22.71], [-10.63, 10.1, 23.27], [3.0, 4.58, 24.24], [1.37, 3.95, 25.11], [-0.0, 6.22, 7.09], [-1.51, 2.24, 8.08], [-3.03, 3.31, 8.92], [1.51, 5.54, 9.54], [-0.0, 4.59, 10.41], [-1.51, 3.66, 11.3], [0.0, 5.96, 11.82], [-1.51, 2.29, 12.72], [-3.03, 3.2, 13.63], [1.51, 5.49, 14.11], [-0.0, 4.59, 15.02], [-1.51, 3.68, 15.92], [0.0, 5.97, 16.4], [-1.51, 2.29, 17.31], [-3.03, 3.2, 18.21], [1.51, 5.49, 18.7], [-0.0, 4.59, 19.6], [-1.52, 3.7, 20.52], [-0.0, 5.92, 21.11], [-1.51, 2.34, 21.86], [-3.0, 3.23, 22.89], [1.6, 5.66, 23.36], [0.03, 4.68, 23.93], [-1.28, 3.86, 25.11], [-3.55, 4.95, 37.71], [-0.82, 4.32, 37.66], [-3.29, 2.65, 37.29], [-1.67, 6.2, 35.7], [-4.03, 4.57, 35.06], [-1.1, 4.1, 34.73], [-2.37, 3.18, 33.0], [-1.75, 6.12, 32.58], [-4.16, 4.47, 32.16], [-2.4, 8.14, 30.38], [-2.55, 3.11, 30.12], [-1.89, 6.04, 29.37], [-3.25, 4.97, 27.74], [-2.8, 7.8, 27.2], [-3.12, 2.55, 27.6], [-1.28, 1.51, 37.71], [-10.66, 10.05, 37.66], [2.0, 3.79, 37.29], [0.6, 2.76, 35.7], [1.26, 5.71, 35.06], [-10.93, 9.83, 34.73], [-9.18, 13.5, 33.0], [0.52, 2.68, 32.58], [1.14, 5.62, 32.16], [-0.21, 4.75, 30.43], [2.75, 4.25, 30.17], [0.4, 2.6, 29.59], [-1.01, 1.56, 28.0], [-0.51, 4.31, 27.44], [2.26, 3.83, 27.64], [-8.09, 11.83, 37.71], [-8.39, 6.61, 37.66], [-7.83, 9.53, 37.29], [-9.24, 8.49, 35.7], [-8.57, 11.44, 35.06], [-5.64, 10.98, 34.73], [-6.91, 10.06, 33.0], [-9.32, 8.41, 32.58], [-8.7, 11.35, 32.16], [-9.96, 10.39, 30.48], [-6.98, 9.89, 30.0], [-9.37, 8.27, 29.6], [-7.8, 11.93, 28.05], [-10.22, 10.22, 27.65], [-7.16, 9.92, 27.16], [-5.82, 8.39, 37.71], [-3.09, 7.75, 37.66], [-5.56, 6.09, 37.29], [-3.94, 9.64, 35.7], [-6.3, 8.01, 35.06], [-3.37, 7.54, 34.73], [-4.64, 6.62, 33.0], [-4.02, 9.56, 32.58], [-6.43, 7.91, 32.16], [-7.65, 6.92, 30.42], [-4.73, 6.52, 30.07], [-4.01, 9.49, 29.33], [-5.52, 8.44, 27.86], [-7.9, 6.99, 27.37], [-5.36, 6.0, 27.5]], "relaxed_positions_A": [[-9.08, 10.81, 7.09], [-7.57, 11.41, 8.08], [-9.08, 12.48, 8.92], [-7.57, 10.13, 9.54], [-9.08, 9.18, 10.41], [-10.59, 8.25, 11.3], [-9.08, 10.55, 11.82], [-7.57, 11.47, 12.72], [-9.08, 12.37, 13.63], [-7.57, 10.08, 14.11], [-9.08, 9.17, 15.02], [-10.59, 8.27, 15.92], [-9.08, 10.56, 16.4], [-7.57, 11.47, 17.31], [-9.08, 12.37, 18.21], [-7.57, 10.08, 18.7], [-9.08, 9.17, 19.6], [-10.6, 8.24, 20.51], [-9.06, 10.53, 21.04], [-7.56, 11.42, 21.94], [-9.05, 12.36, 22.89], [-7.51, 10.09, 23.45], [-9.04, 9.17, 24.15], [-10.51, 8.97, 25.4], [-6.05, 6.22, 7.09], [-4.54, 6.82, 8.08], [-6.05, 7.89, 8.92], [-4.54, 5.54, 9.54], [-6.05, 4.59, 10.41], [-4.54, 8.25, 11.3], [-6.05, 5.96, 11.82], [-4.54, 6.88, 12.72], [-6.05, 7.78, 13.63], [-4.54, 5.49, 14.11], [-6.05, 4.59, 15.02], [-4.54, 8.27, 15.92], [-6.05, 5.97, 16.4], [-4.54, 6.88, 17.31], [-6.05, 7.78, 18.21], [-4.54, 5.49, 18.7], [-6.05, 4.59, 19.6], [-4.56, 8.23, 20.48], [-6.06, 5.93, 21.09], [-4.54, 6.89, 21.93], [-6.04, 7.78, 22.9], [-4.45, 5.6, 23.45], [-6.05, 4.66, 24.04], [-4.29, 8.23, 25.08], [-6.05, 10.81, 7.09], [-7.57, 6.82, 8.08], [-9.08, 7.89, 8.92], [-4.54, 10.13, 9.54], [-6.05, 9.18, 10.41], [-7.57, 8.25, 11.3], [-6.05, 10.55, 11.82], [-7.57, 6.88, 12.72], [-9.08, 7.78, 13.63], [-4.54, 10.08, 14.11], [-6.05, 9.17, 15.02], [-7.57, 8.27, 15.92], [-6.05, 10.56, 16.4], [-7.57, 6.88, 17.31], [-9.08, 7.78, 18.21], [-4.54, 10.08, 18.7], [-6.05, 9.17, 19.6], [-7.56, 8.25, 20.53], [-6.04, 10.54, 21.03], [-7.58, 6.89, 21.98], [-9.14, 7.85, 22.75], [-4.63, 10.15, 23.46], [-6.06, 8.96, 24.56], [-7.77, 7.92, 24.98], [-3.03, 6.22, 7.09], [-1.51, 6.82, 8.08], [-3.03, 7.89, 8.92], [-1.51, 5.54, 9.54], [-3.03, 4.59, 10.41], [-4.54, 3.66, 11.3], [-3.03, 5.96, 11.82], [-1.51, 6.88, 12.72], [-3.03, 7.78, 13.63], [-1.51, 5.49, 14.11], [-3.03, 4.59, 15.02], [-4.54, 3.68, 15.92], [-3.03, 5.97, 16.4], [-1.51, 6.88, 17.31], [-3.03, 7.78, 18.21], [-1.51, 5.49, 18.7], [-3.03, 4.59, 19.6], [-4.52, 3.66, 20.48], [-3.02, 5.96, 21.02], [-1.52, 6.93, 21.94], [-3.04, 7.94, 22.63], [-1.58, 5.62, 23.39], [-3.06, 4.5, 24.52], [-4.72, 3.49, 24.9], [-0.0, 1.64, 7.09], [-10.59, 11.41, 8.08], [-0.0, 3.31, 8.92], [-10.59, 10.13, 9.54], [-0.0, 0.0, 10.41], [1.51, 3.66, 11.3], [0.0, 1.37, 11.82], [1.51, 2.29, 12.72], [0.0, 3.2, 13.63], [-10.59, 10.08, 14.11], [0.0, 0.0, 15.02], [1.51, 3.68, 15.92], [0.0, 1.39, 16.4], [1.51, 2.29, 17.31], [0.0, 3.2, 18.21], [-10.59, 10.08, 18.7], [0.0, 0.0, 19.6], [1.53, 3.67, 20.49], [-0.01, 1.39, 20.99], [-10.58, 11.46, 21.89], [0.03, 3.3, 22.65], [-10.62, 10.12, 23.3], [3.0, 4.57, 24.3], [1.37, 3.82, 25.03], [-0.0, 6.22, 7.09], [-1.51, 2.24, 8.08], [-3.03, 3.31, 8.92], [1.51, 5.54, 9.54], [-0.0, 4.59, 10.41], [-1.51, 3.66, 11.3], [0.0, 5.96, 11.82], [-1.51, 2.29, 12.72], [-3.03, 3.2, 13.63], [1.51, 5.49, 14.11], [0.0, 4.59, 15.02], [-1.51, 3.68, 15.92], [0.0, 5.97, 16.4], [-1.51, 2.29, 17.31], [-3.03, 3.2, 18.21], [1.51, 5.49, 18.7], [0.0, 4.59, 19.6], [-1.52, 3.67, 20.47], [-0.0, 5.94, 21.07], [-1.51, 2.34, 21.88], [-2.99, 3.24, 22.86], [1.61, 5.65, 23.35], [0.02, 4.67, 23.94], [-1.28, 3.84, 25.08], [-3.64, 4.97, 37.69], [-0.92, 4.33, 37.64], [-3.38, 2.67, 37.27], [-1.76, 6.22, 35.68], [-4.12, 4.58, 35.04], [-1.19, 4.12, 34.71], [-2.46, 3.2, 32.98], [-1.84, 6.14, 32.56], [-4.25, 4.49, 32.14], [-2.49, 8.08, 30.4], [-2.65, 3.05, 30.02], [-1.98, 5.99, 29.35], [-3.23, 4.91, 27.58], [-2.77, 7.73, 27.15], [-3.1, 2.51, 27.45], [-1.38, 1.53, 37.69], [-10.75, 10.07, 37.64], [1.91, 3.81, 37.27], [0.51, 2.78, 35.68], [1.17, 5.73, 35.04], [-11.02, 9.85, 34.71], [-9.27, 13.52, 32.98], [0.43, 2.7, 32.56], [1.05, 5.64, 32.14], [-0.31, 4.72, 30.46], [2.7, 4.23, 30.1], [0.37, 2.62, 29.57], [-0.98, 1.56, 27.89], [-0.48, 4.32, 27.41], [2.24, 3.83, 27.58], [-8.18, 11.85, 37.69], [-8.48, 6.63, 37.64], [-7.92, 9.55, 37.27], [-9.33, 8.51, 35.68], [-8.66, 11.46, 35.04], [-5.73, 11.0, 34.71], [-7.0, 10.08, 32.98], [-9.41, 8.43, 32.56], [-8.79, 11.37, 32.14], [-10.02, 10.36, 30.45], [-7.05, 9.87, 29.95], [-9.4, 8.24, 29.57], [-7.84, 11.88, 28.01], [-10.21, 10.2, 27.62], [-7.2, 9.85, 27.13], [-5.92, 8.41, 37.69], [-3.19, 7.77, 37.64], [-5.65, 6.11, 37.27], [-4.03, 9.66, 35.68], [-6.39, 8.02, 35.04], [-3.46, 7.56, 34.71], [-4.73, 6.64, 32.98], [-4.11, 9.58, 32.56], [-6.52, 7.93, 32.14], [-7.69, 6.86, 30.39], [-4.83, 6.46, 29.97], [-4.05, 9.43, 29.27], [-5.55, 8.35, 27.79], [-7.89, 6.92, 27.35], [-5.36, 5.9, 27.34]], "largest_force_eV_per_A": 0.037}, "run_times": ["structure search with the learned potential PET-MAD and D3 (204 atoms): 613 s on 16 vCPUs (AMD EPYC).", "r²SCAN+rVV10 potentials and edges of a bulk crystal in our DFT code (6 atoms): 3 s on 16 vCPUs (AMD EPYC).", "HSE06 band edges of a bulk crystal in our DFT code (6 atoms): 5 s on 16 vCPUs (Intel Xeon).", "r²SCAN+rVV10 relaxation of a slab in our DFT code, 3 runs (60 to 204 atoms): 165 to 2,263 s each on 16 vCPUs (AMD EPYC, Intel Xeon).", "r²SCAN+rVV10 single point of a slab in our DFT code, 3 runs (60 to 204 atoms): 99 to 430 s each on 16 vCPUs (AMD EPYC, Intel Xeon)."]}